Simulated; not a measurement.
{"series": "Thermal ALD from RuCl4 and AlCl3 and then H2", "what_changes": "the film or its face", "about": "These values are gathered from the members' own records, and the series may have further members that aren't given here. A pair of members is compared in the methods that have both. The methods disagree on it if two put it in opposite orders, each by more than any stated margin, and it's otherwise too close to tell if one is within that margin. Signs are counted likewise. A percentage is null where the mean size is within the margin. Agreement between methods doesn't show that they're right.", "quantities": [{"quantity": "the lowest temperature at which the precursor by itself goes on depositing its metal, or a carbide, nitride, oxide or phosphide of it, in K", "methods_and_checks": ["Our own mean-field simulations of thermal ALD on one face of the film, every 25 °C from 50 to 650 °C, with rate constants from plane-wave DFT: rev-vdW-DF2's structures and vibrations, and each functional's single points. Doses are 10 Pa of the precursor for 2 s and 100 Pa of each co-reactant for 10 s. optB88-vdW is close kin to rev-vdW-DF2, and RPBE has no dispersion, which can give a molecule a false barrier to landing. The model has only the film's own surface and buries free carbon only where a quantity says so, so it can miss the decomposition that ends a real window. It assumes that by-products never return, so that an uphill cycle can run, that a dose of Si or B limits itself, and that just one layer of a compound film can react in a cycle, and mixes freely. It also assumes that H and a co-reactant's own species don't crowd the precursor's, though in DFT's layers they do. Many windows rest on that, so a note gives rev-vdW-DF2's value with shared crowding where it differs. Each cycle has its own list of steps, whose choice can change a carbon-bearing precursor's growth hundreds of times, and decide whether there is any. A full layer can jam, since a step's products need their whole size in it, which can give a false lack of growth. Growth can be very sensitive to those sizes: making one residue 7% smaller cut one cycle's a hundredfold, and giving fragments that differ only in H their own sizes, in place of one, moved some onsets by over 200 K, in several functionals alike. Growth counts as the film's where it's near its composition, the precursor doesn't go on depositing with its residues, and no one foreign solid stays favoured, with over one atom a nm² of its foreign elements on the face, through all the doses (in unlimited growth, the precursor's) of the last cycle, or of most of the last ones where they swing. One usually is after some dose, so a real film may be impure. Growth doesn't count as self-limited where a longer dose of the precursor, or of a co-reactant with Al or Zn, was found to raise the deposit steeply, to several layers. All four functionals put every checked deposition from a halide, a carbonyl or RuO4 too far uphill, by about half of its enthalpy's mean size, so a lack of growth, or etching, may be false even where they agree. This model missed our pass mark against published processes (70% of each outcome right, and temperatures within 50 K, better than guessing their median and 75% in order). So did an earlier version, whose cases guided its changes. It ran at its own doses, on flat faces, and is fitted to no case, but wasn't built blind to any. Growth counted, self-limited or not, at any temperature that the paper tried, unless one foreign solid stayed favoured. The figures are rev-vdW-DF2's. Its new cases are too few for a pass. Of 6 processes that grew the metal, it grew it in 3, but all of those are just old cases with one more dose. In 6 that grew an oxide or a nitride, it grew no metal, but nothing else either. For 7 precursors, its temperatures of decomposition were a mean 219 K from the published ones (42% of the absolute temperature; +162 K with its sign), or 120 K (23%; +40 K) if their carbon can become graphite, against 85 K for guessing their median. Many of the published ones are only upper bounds, and one is disputed. On the old cases, which are no test of the changes, it grew the metal in 19 of the 24 that did (RPBE in 4, and rev-vdW-DF2 in 2 if every adsorbate crowds every other), and wrongly in 3 of the 11 that didn't. It was off by 78 K (16%; +58 K) in 18 lowest reported temperatures of growth, against 47 K for guessing, and by 267 K (50%; +255 K) in 8 of decomposition, or 126 K (24%; +37 K) with graphite, against 86 K. Temperatures outside 50 to 650 °C count as those ends, and without graphite 9 of the 15 precursors didn't decompose below 650 °C. Most of the processes that grew the metal burn the ligands of Ru, Rh or Ir, and none confirms the model's growth from a chloride, or of a silicide or an aluminide. The model also missed our pass mark on published processes for Co, Cu, Ni, Pt, W and four nitrides, with no silicide or aluminide among them. They were listed beforehand, but the model was then changed after runs on closely related cycles, and a few weren't calculated. In rev-vdW-DF2 it grew the metal in 13 of 15 that did (7 if every adsorbate crowds every other, and 4 in RPBE), though two of those were only a Cu precursor's own decomposition. The count stayed at 13 until more of nitrogen's steps were added, which made it 14, but that came after these results had been seen, so the gain is no test. It grew the metal in just 2 of 12 more that had been set aside as poorer tests. It grew a conducting nitride in 2 of 10 that did, and only from 450 °C. Of 28 that gave an oxide, another nitride or nothing, it wrongly grew the conductor in 11 (4 with that crowding), and nothing in 14. With O₂ or O₃ as the only co-reactant, all 12 processes of Co, Cu, Ni and W really gave oxides, but it gave the metal in 7. It was off by a mean 122 K (23% of the absolute temperature; +89 K with its sign) in 11 lowest reported temperatures of growth, most of all on the nitrides, against 79 K for guessing their median. In 11 temperatures of decomposition, many only bounds and none on Cu or Ni, it was off by 264 K (51%; +264 K), or 135 K (26%; +84 K) with graphite, against 66 K. Those figures count as 650 °C the 2 that didn't grow below that, and the 7 that didn't decompose (1 with graphite)."], "members": [{"member": "RuAl(100)", "note": "Any metal from the precursor by itself grows at this compound face's rates, though it would soon cover the face, so such growth may be false. RuCl3 (which is assumed to be as volatile as RuI3) leaves as fast as its vapour pressure in the model allows at 400 to 600 °C in rev-vdW-DF2; 350 to 600 °C in r²SCAN+rVV10; 425 to 650 °C in optB88-vdW. That rate is an upper bound, and the pressure can be several powers of ten off, so any etching, onset or end of growth there is unsure. Each functional takes free RuCl4 at its own lowest spin, with 0 unpaired electrons in rev-vdW-DF2, but 4 in r²SCAN+rVV10. On the face they all began from rev-vdW-DF2's spin, so one that favours another may bind it too weakly, by up to several tenths of an eV.", "rev-vdW-DF2": 548.0, "r²SCAN+rVV10": 648.0, "optB88-vdW": 548.0, "RPBE": 473.0}, {"member": "RuAl(110)", "note": "Any metal from the precursor by itself grows at this compound face's rates, though it would soon cover the face, so such growth may be false. RuCl3 (which is assumed to be as volatile as RuI3) leaves as fast as its vapour pressure in the model allows at 400 to 600 °C in rev-vdW-DF2; 350 to 600 °C in r²SCAN+rVV10; 425 to 650 °C in optB88-vdW. That rate is an upper bound, and the pressure can be several powers of ten off, so any etching, onset or end of growth there is unsure. Each functional takes free RuCl4 at its own lowest spin, with 0 unpaired electrons in rev-vdW-DF2, but 4 in r²SCAN+rVV10. On the face they all began from rev-vdW-DF2's spin, so one that favours another may bind it too weakly, by up to several tenths of an eV.", "rev-vdW-DF2": 523.0, "r²SCAN+rVV10": 598.0, "optB88-vdW": 523.0, "RPBE": 698.0}], "agreement": {"margin": 25.0, "all methods but RPBE": {"on_each_member's_sign": {"agree": 2, "disagree": 0}, "on_each_pair's_order": {"agree": 0, "disagree": 0, "too_close_to_tell": 1}}, "all methods": {"on_each_member's_sign": {"agree": 2, "disagree": 0}, "on_each_pair's_order": {"agree": 0, "disagree": 1}}, "r²SCAN+rVV10 against rev-vdW-DF2": {"on_each_member's_sign": {"agree": 2, "disagree": 0}, "on_each_pair's_order": {"agree": 0, "disagree": 0, "too_close_to_tell": 1}, "mean_difference": 87.5, "mean_absolute_difference_as_percent_of_the_mean_size": 16.3, "mean_absolute_difference_in_changes_between_members_as_percent_of_their_mean_size": null}, "optB88-vdW against rev-vdW-DF2": {"on_each_member's_sign": {"agree": 2, "disagree": 0}, "on_each_pair's_order": {"agree": 0, "disagree": 0, "too_close_to_tell": 1}, "mean_difference": 0.0, "mean_absolute_difference_as_percent_of_the_mean_size": 0.0, "mean_absolute_difference_in_changes_between_members_as_percent_of_their_mean_size": null}, "RPBE against rev-vdW-DF2": {"on_each_member's_sign": {"agree": 2, "disagree": 0}, "on_each_pair's_order": {"agree": 0, "disagree": 0, "too_close_to_tell": 1}, "mean_difference": 50.0, "mean_absolute_difference_as_percent_of_the_mean_size": 23.3, "mean_absolute_difference_in_changes_between_members_as_percent_of_their_mean_size": null}}}, {"quantity": "the width of the film's window of self-limited growth up to 400 °C, in K (25 for each temperature in it)", "methods_and_checks": ["Our own mean-field simulations of thermal ALD on one face of the film, every 25 °C from 50 to 650 °C, with rate constants from plane-wave DFT: rev-vdW-DF2's structures and vibrations, and each functional's single points. Doses are 10 Pa of the precursor for 2 s and 100 Pa of each co-reactant for 10 s. optB88-vdW is close kin to rev-vdW-DF2, and RPBE has no dispersion, which can give a molecule a false barrier to landing. The model has only the film's own surface and buries free carbon only where a quantity says so, so it can miss the decomposition that ends a real window. It assumes that by-products never return, so that an uphill cycle can run, that a dose of Si or B limits itself, and that just one layer of a compound film can react in a cycle, and mixes freely. It also assumes that H and a co-reactant's own species don't crowd the precursor's, though in DFT's layers they do. Many windows rest on that, so a note gives rev-vdW-DF2's value with shared crowding where it differs. Each cycle has its own list of steps, whose choice can change a carbon-bearing precursor's growth hundreds of times, and decide whether there is any. A full layer can jam, since a step's products need their whole size in it, which can give a false lack of growth. Growth can be very sensitive to those sizes: making one residue 7% smaller cut one cycle's a hundredfold, and giving fragments that differ only in H their own sizes, in place of one, moved some onsets by over 200 K, in several functionals alike. Growth counts as the film's where it's near its composition, the precursor doesn't go on depositing with its residues, and no one foreign solid stays favoured, with over one atom a nm² of its foreign elements on the face, through all the doses (in unlimited growth, the precursor's) of the last cycle, or of most of the last ones where they swing. One usually is after some dose, so a real film may be impure. Growth doesn't count as self-limited where a longer dose of the precursor, or of a co-reactant with Al or Zn, was found to raise the deposit steeply, to several layers. All four functionals put every checked deposition from a halide, a carbonyl or RuO4 too far uphill, by about half of its enthalpy's mean size, so a lack of growth, or etching, may be false even where they agree. This model missed our pass mark against published processes (70% of each outcome right, and temperatures within 50 K, better than guessing their median and 75% in order). So did an earlier version, whose cases guided its changes. It ran at its own doses, on flat faces, and is fitted to no case, but wasn't built blind to any. Growth counted, self-limited or not, at any temperature that the paper tried, unless one foreign solid stayed favoured. The figures are rev-vdW-DF2's. Its new cases are too few for a pass. Of 6 processes that grew the metal, it grew it in 3, but all of those are just old cases with one more dose. In 6 that grew an oxide or a nitride, it grew no metal, but nothing else either. For 7 precursors, its temperatures of decomposition were a mean 219 K from the published ones (42% of the absolute temperature; +162 K with its sign), or 120 K (23%; +40 K) if their carbon can become graphite, against 85 K for guessing their median. Many of the published ones are only upper bounds, and one is disputed. On the old cases, which are no test of the changes, it grew the metal in 19 of the 24 that did (RPBE in 4, and rev-vdW-DF2 in 2 if every adsorbate crowds every other), and wrongly in 3 of the 11 that didn't. It was off by 78 K (16%; +58 K) in 18 lowest reported temperatures of growth, against 47 K for guessing, and by 267 K (50%; +255 K) in 8 of decomposition, or 126 K (24%; +37 K) with graphite, against 86 K. Temperatures outside 50 to 650 °C count as those ends, and without graphite 9 of the 15 precursors didn't decompose below 650 °C. Most of the processes that grew the metal burn the ligands of Ru, Rh or Ir, and none confirms the model's growth from a chloride, or of a silicide or an aluminide. The model also missed our pass mark on published processes for Co, Cu, Ni, Pt, W and four nitrides, with no silicide or aluminide among them. They were listed beforehand, but the model was then changed after runs on closely related cycles, and a few weren't calculated. In rev-vdW-DF2 it grew the metal in 13 of 15 that did (7 if every adsorbate crowds every other, and 4 in RPBE), though two of those were only a Cu precursor's own decomposition. The count stayed at 13 until more of nitrogen's steps were added, which made it 14, but that came after these results had been seen, so the gain is no test. It grew the metal in just 2 of 12 more that had been set aside as poorer tests. It grew a conducting nitride in 2 of 10 that did, and only from 450 °C. Of 28 that gave an oxide, another nitride or nothing, it wrongly grew the conductor in 11 (4 with that crowding), and nothing in 14. With O₂ or O₃ as the only co-reactant, all 12 processes of Co, Cu, Ni and W really gave oxides, but it gave the metal in 7. It was off by a mean 122 K (23% of the absolute temperature; +89 K with its sign) in 11 lowest reported temperatures of growth, most of all on the nitrides, against 79 K for guessing their median. In 11 temperatures of decomposition, many only bounds and none on Cu or Ni, it was off by 264 K (51%; +264 K), or 135 K (26%; +84 K) with graphite, against 66 K. Those figures count as 650 °C the 2 that didn't grow below that, and the 7 that didn't decompose (1 with graphite)."], "members": [{"member": "RuAl(100)", "note": "Any metal from the precursor by itself grows at this compound face's rates, though it would soon cover the face, so such growth may be false. RuCl3 (which is assumed to be as volatile as RuI3) leaves as fast as its vapour pressure in the model allows at 400 to 600 °C in rev-vdW-DF2; 350 to 600 °C in r²SCAN+rVV10; 425 to 650 °C in optB88-vdW. That rate is an upper bound, and the pressure can be several powers of ten off, so any etching, onset or end of growth there is unsure. Each functional takes free RuCl4 at its own lowest spin, with 0 unpaired electrons in rev-vdW-DF2, but 4 in r²SCAN+rVV10. On the face they all began from rev-vdW-DF2's spin, so one that favours another may bind it too weakly, by up to several tenths of an eV. Growth counts as self-limited at 525 to 650 °C in r²SCAN+rVV10, though it's unlimited at a lower temperature. Only thresholds tell the two apart, so it may still rise in step with the dose. ", "rev-vdW-DF2": 0.0, "r²SCAN+rVV10": 0.0, "optB88-vdW": 0.0, "RPBE": 0.0}, {"member": "RuAl(110)", "note": "Any metal from the precursor by itself grows at this compound face's rates, though it would soon cover the face, so such growth may be false. RuCl3 (which is assumed to be as volatile as RuI3) leaves as fast as its vapour pressure in the model allows at 400 to 600 °C in rev-vdW-DF2; 350 to 600 °C in r²SCAN+rVV10; 425 to 650 °C in optB88-vdW. That rate is an upper bound, and the pressure can be several powers of ten off, so any etching, onset or end of growth there is unsure. Each functional takes free RuCl4 at its own lowest spin, with 0 unpaired electrons in rev-vdW-DF2, but 4 in r²SCAN+rVV10. On the face they all began from rev-vdW-DF2's spin, so one that favours another may bind it too weakly, by up to several tenths of an eV. Growth counts as self-limited at 500 to 625 °C in r²SCAN+rVV10, though it's unlimited at a lower temperature. Only thresholds tell the two apart, so it may still rise in step with the dose. ", "rev-vdW-DF2": 0.0, "r²SCAN+rVV10": 0.0, "optB88-vdW": 0.0, "RPBE": 0.0}], "agreement": {"margin": 25.0, "all methods but RPBE": {"on_each_member's_sign": {"agree": 0, "disagree": 0, "too_close_to_tell": 2}, "on_each_pair's_order": {"agree": 0, "disagree": 0, "too_close_to_tell": 1}}, "all methods": {"on_each_member's_sign": {"agree": 0, "disagree": 0, "too_close_to_tell": 2}, "on_each_pair's_order": {"agree": 0, "disagree": 0, "too_close_to_tell": 1}}, "r²SCAN+rVV10 against rev-vdW-DF2": {"on_each_member's_sign": {"agree": 0, "disagree": 0, "too_close_to_tell": 2}, "on_each_pair's_order": {"agree": 0, "disagree": 0, "too_close_to_tell": 1}, "mean_difference": 0.0, "mean_absolute_difference_as_percent_of_the_mean_size": null, "mean_absolute_difference_in_changes_between_members_as_percent_of_their_mean_size": null}, "optB88-vdW against rev-vdW-DF2": {"on_each_member's_sign": {"agree": 0, "disagree": 0, "too_close_to_tell": 2}, "on_each_pair's_order": {"agree": 0, "disagree": 0, "too_close_to_tell": 1}, "mean_difference": 0.0, "mean_absolute_difference_as_percent_of_the_mean_size": null, "mean_absolute_difference_in_changes_between_members_as_percent_of_their_mean_size": null}, "RPBE against rev-vdW-DF2": {"on_each_member's_sign": {"agree": 0, "disagree": 0, "too_close_to_tell": 2}, "on_each_pair's_order": {"agree": 0, "disagree": 0, "too_close_to_tell": 1}, "mean_difference": 0.0, "mean_absolute_difference_as_percent_of_the_mean_size": null, "mean_absolute_difference_in_changes_between_members_as_percent_of_their_mean_size": null}}}]}